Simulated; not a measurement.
{"material": "amorphous Si₆₈Sc₂₃La₉ oxide", "family": "silicate, aluminate and oxynitride glasses", "design": {"Al": 0, "Mg": 0, "Sr": 0, "La": 9, "Y": 0, "Sc": 23, "Ta": 0, "Ti": 0, "nitrogen": 0}, "nominal_atomic_percent": {"Si": 23.94, "Sc": 8.1, "La": 3.17, "O": 64.79}, "method": "One small cell of this glass, which a learned potential quenched from the melt. r²SCAN in the DFT code relaxed the atoms without spin, in a cell whose volume the potential had set, and HSE06 was run on the result. A gap lies between a cell's highest filled and lowest empty levels at Γ, so tail and defect states count. The formation energy is from the elements' crystals and O₂ and N₂ molecules, with no correction. The quench is many orders of magnitude faster than any real melt's, and the glass has no hydrogen or pores, so a deposited film may be denser or lighter. This composition may crystallise or unmix when it is really melted.", "check_against_measurements": "None of these values has been checked against measurements.", "atoms_in_the_cell": {"La": 2, "O": 52, "Sc": 6, "Si": 20}, "shows_crystalline_order": false, "formation_energy_ev_per_atom": -3.103, "r2scan_gap_ev": 2.761, "hse06_gap_ev": 5.071, "relaxation": {"converged": true, "steps": 8, "energy_change_ev": -0.177, "largest_force_left_ev_per_angstrom": 0.058}, "structure_from_the_learned_potential": {"cubic_cell_side_angstrom": 10.457, "positions_angstrom": {"La": [[7.047, 3.066, 2.361], [1.799, 5.762, 9.129]], "O": [[8.852, 8.888, 8.989], [4.049, 1.165, 4.498], [6.411, 4.492, 7.474], [2.133, 1.095, 1.519], [9.77, 2.081, 9.597], [10.399, 4.725, 10.278], [0.464, 9.39, 0.122], [3.926, 9.718, 0.668], [1.108, 9.114, 2.722], [2.952, 9.302, 7.621], [0.592, 10.218, 8.111], [7.17, 9.067, 0.493], [6.03, 5.59, 3.36], [8.75, 5.246, 1.891], [6.346, 7.738, 8.912], [4.896, 4.267, 1.48], [2.154, 5.915, 5.349], [2.808, 8.978, 4.859], [2.501, 1.268, 6.789], [4.442, 1.856, 0.619], [7.917, 3.8, 0.031], [7.596, 1.332, 0.479], [9.562, 7.705, 1.614], [2.603, 3.741, 0.053], [8.338, 6.859, 3.843], [7.157, 2.227, 8.51], [0.037, 3.83, 4.584], [3.425, 4.971, 7.502], [9.169, 10.214, 1.901], [2.587, 0.902, 9.402], [6.779, 6.192, 5.728], [0.62, 7.566, 8.619], [3.133, 3.397, 5.422], [0.899, 1.363, 4.088], [4.965, 2.27, 6.949], [6.125, 8.284, 4.065], [10.382, 2.89, 2.044], [1.044, 4.164, 6.991], [7.284, 0.778, 5.5], [8.976, 4.922, 6.567], [6.674, 0.48, 2.59], [5.034, 3.649, 9.343], [3.458, 6.287, 2.666], [9.36, 2.401, 6.409], [8.782, 2.088, 3.822], [0.434, 6.302, 3.305], [3.84, 6.808, 9.416], [5.591, 6.831, 1.153], [8.28, 6.476, 10.047], [7.245, 3.495, 5.184], [4.269, 7.375, 6.446], [4.983, 9.891, 6.18]], "Sc": [[5.002, 6.311, 7.84], [0.829, 2.612, 0.359], [2.282, 0.198, 3.489], [2.117, 7.15, 3.856], [5.88, 10.239, 4.494], [4.904, 8.155, 10.394]], "Si": [[5.824, 3.045, 8.059], [7.625, 10.398, 1.395], [3.713, 1.949, 5.906], [3.273, 0.693, 0.438], [10.142, 3.836, 6.163], [10.389, 2.522, 3.592], [3.761, 8.87, 6.236], [2.493, 4.646, 6.219], [2.153, 0.203, 7.967], [8.21, 2.308, 9.757], [0.034, 8.984, 9.041], [4.168, 3.419, 0.243], [7.727, 7.993, 9.732], [4.891, 5.833, 2.163], [7.404, 4.789, 6.2], [10.371, 9.12, 1.63], [8.152, 2.063, 5.356], [9.444, 6.514, 2.725], [8.911, 5.131, 0.248], [6.761, 6.842, 4.203]]}}, "structure_relaxed_by_dft": {"cubic_cell_side_angstrom": 10.457, "positions_angstrom": {"La": [[7.104, 3.041, 2.353], [1.788, 5.845, 9.134]], "O": [[8.829, 8.954, 9.026], [4.085, 1.167, 4.49], [6.407, 4.509, 7.508], [2.031, 1.121, 1.401], [9.771, 2.115, 9.613], [10.384, 4.758, 10.299], [0.49, 9.322, 0.117], [3.885, 9.693, 0.874], [1.108, 9.092, 2.704], [2.824, 9.168, 7.461], [0.594, 10.243, 8.14], [7.151, 9.087, 0.535], [5.997, 5.592, 3.373], [8.695, 5.284, 1.875], [6.316, 7.799, 8.954], [4.904, 4.213, 1.501], [2.206, 5.901, 5.299], [2.885, 8.933, 4.723], [2.523, 1.209, 6.767], [4.4, 1.819, 0.632], [7.906, 3.821, 0.032], [7.598, 1.366, 0.493], [9.508, 7.74, 1.634], [2.593, 3.756, 0.062], [8.335, 6.827, 3.87], [7.156, 2.239, 8.519], [0.071, 3.821, 4.613], [3.425, 5.024, 7.513], [9.194, 10.246, 1.859], [2.771, 0.693, 9.326], [6.77, 6.176, 5.737], [0.56, 7.575, 8.594], [3.127, 3.376, 5.451], [0.968, 1.376, 4.032], [4.956, 2.284, 6.971], [6.128, 8.277, 4.069], [10.315, 2.942, 2.074], [1.057, 4.21, 7.003], [7.289, 0.792, 5.566], [8.983, 4.933, 6.596], [6.709, 0.519, 2.609], [5.015, 3.625, 9.374], [3.454, 6.301, 2.563], [9.394, 2.409, 6.437], [8.818, 2.059, 3.87], [0.422, 6.266, 3.228], [3.815, 6.941, 9.396], [5.634, 6.758, 1.113], [8.292, 6.515, 10.014], [7.277, 3.484, 5.235], [4.33, 7.349, 6.374], [4.954, 9.874, 6.195]], "Sc": [[4.977, 6.386, 7.853], [0.789, 2.72, 0.408], [2.304, 0.153, 3.42], [2.103, 7.113, 3.785], [5.904, 10.235, 4.563], [4.895, 8.164, 0.021]], "Si": [[5.809, 3.063, 8.084], [7.641, 10.414, 1.408], [3.721, 1.924, 5.903], [3.249, 0.631, 0.436], [10.157, 3.854, 6.189], [10.41, 2.526, 3.613], [3.75, 8.822, 6.148], [2.522, 4.663, 6.218], [2.173, 0.11, 7.914], [8.215, 2.327, 9.758], [0.015, 8.997, 9.034], [4.141, 3.379, 0.268], [7.709, 8.036, 9.741], [4.898, 5.802, 2.143], [7.408, 4.793, 6.233], [10.371, 9.123, 1.617], [8.184, 2.051, 5.402], [9.42, 6.528, 2.72], [8.89, 5.171, 0.242], [6.75, 6.835, 4.217]]}}, "run_times": ["a learned potential's quench at 7 K/ps in LAMMPS, 4 melts to a run, 4 runs (398 to 403 atoms): 4,581 to 5,347 s each on 4 vCPUs (AMD EPYC).", "a learned potential's quench of 6 small cells in LAMMPS (82 atoms): 272 s on 4 vCPUs (AMD EPYC).", "r²SCAN relaxation, 6 runs (77 to 82 atoms): 28 to 110 s each on 16 vCPUs (AMD EPYC, Intel Xeon).", "r²SCAN single point, 6 runs (77 to 82 atoms): 5 to 13 s each on 16 vCPUs (AMD EPYC, Intel Xeon).", "HSE06 single point, 6 runs (77 to 82 atoms): 12 to 30 s each on 16 vCPUs (AMD EPYC, Intel Xeon)."]}